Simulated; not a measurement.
{"formula": "Sr2AgSi3", "space_group": "Fddd", "property": "plasma frequency and Fermi velocity", "method": {"name": "r²SCAN", "program": "The DFT code and BoltzTraP2 26.3.1", "known_error": "In our tests on 28 metals, its plasma frequencies missed the measured ones by 13% in the median and were mostly too high, most of all in the magnets Fe and FeSn, at 1.7 and 2.6 times the measured."}, "notes": ["BoltzTraP2 interpolated the bands from 200 irreducible k-points. The sums over the Fermi surface are at 300 K, without spin–orbit coupling. The plasma frequency is Drude's, unscreened. All electrons are taken to have one mean free path λ, which isn't calculated. Correlations that make electrons heavier are left out."], "values": {"plasma_frequency_eV": 1.15, "rms_fermi_velocity_1e5_m_per_s": 2.57, "resistivity_times_mean_free_path_1e-16_ohm_m2": 102, "lowest_plasma_frequency_eV": 0.78, "highest_plasma_frequency_eV": 1.32, "resistivity_times_mean_free_path_along_best_axis_1e-16_ohm_m2": 79.6, "resistivity_times_mean_free_path_along_worst_axis_1e-16_ohm_m2": 178}, "structure": {"origin_choice": 2, "cell": {"a": 8.448, "b": 14.641, "c": 18.563}, "sites": [["Sr", "16g", 0.125, 0.125, 0.0006], ["Sr", "16g", 0.125, 0.125, 0.5006], ["Ag", "16f", 0.125, 0.2919, 0.125], ["Si", "16f", 0.125, 0.4632, 0.125], ["Si", "32h", 0.1169, 0.2941, 0.8764]], "relaxed_in": "r²SCAN", "starting_structure": "a guess, made by putting other elements into another crystal's structure, and relaxing or resizing it with learned potentials"}, "ground_state": {"method": "r²SCAN", "program": "dft", "energy_above_hull_meV_per_atom": 0, "magnetic_order": "none"}, "notes_on_the_results": {"notes": ["The plasma frequency is 1.32 eV along b, 1.27 along a and 0.78 along c, with a root mean square of 1.15. On their own k-mesh, these sums have 0.18 states per eV and atom at the Fermi level.", "The resistivity times λ is 79.6 × 10⁻¹⁶ Ω m² along b, 88.7 along a and 178 along c, with a harmonic mean of 102."]}, "run_times": {"this_property": ["r²SCAN single point with band energies, 5 runs (24 atoms, 96 k-points): from 35 s (bands at 37 k-points) to 1.9 min (bands at 320 k-points) on 16 vCPUs (Intel Xeon), summing to 5.7 min.", "BoltzTraP2, band interpolation and Boltzmann transport, 3 runs (24 atoms, 8 bands): from 2 s (37 irreducible k-points) to 3 s (200 irreducible k-points) on 4 vCPUs (AMD EPYC), summing to 7 s.", "Together these used 91 vCPU-minutes."]}}